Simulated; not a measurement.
{"series": "Adsorption of the chlorosilanes on fluorinated anatase TiO₂(101), with 5.2 terminal F and 5.2 bridging F per nm²", "what_changes": "the number of Cl", "about": "These values are gathered from the members' own records, and the series may have further members that aren't given here. A pair of members is compared in the methods that have both. The methods disagree on it if two put it in opposite orders, each by more than any stated margin, and it's otherwise too close to tell if one is within that margin. Signs are counted likewise. A percentage is null where the mean size is within the margin. Agreement between methods doesn't show that they're right.", "quantities": [{"quantity": "adsorption energy, in eV", "methods_and_checks": ["Plane-wave PAW DFT, with one adsorbate in a periodic slab's cell. A learned potential proposed the poses, r²SCAN+rVV10 relaxed the best, and the other functionals took its lowest structure, which they relaxed again on metals and left as it was elsewhere, so another form may be lower in them. Each value is for the lowest structure found in which the adsorbate stays whole, counted from the clean slab and the free adsorbate, and is negative for binding. A member that reacted in every start, or in effect in its lowest structure, is missing. Reactions weren't searched for and no barrier was calculated, so a member with no remark on a lower product may be only metastable too. Members can also differ in their cell, as each one's coverage shows, and unlike surfaces in their slab's thickness and in how fully they're ended."], "members": [{"member": "SiH4", "note": "0.9 per nm²; no bond to the surface; its class is unchecked against measurements", "r²SCAN+rVV10": -0.19, "rev-vdW-DF2": -0.15, "RPBE-D3": -0.2, "HSE06-D3": -0.26, "ωB97M-V": -0.2}, {"member": "SiH2Cl2", "note": "0.9 per nm²; no bond to the surface; its class is unchecked against measurements", "r²SCAN+rVV10": -0.35, "rev-vdW-DF2": -0.27, "RPBE-D3": -0.33, "HSE06-D3": -0.45, "ωB97M-V": -0.36}, {"member": "SiHCl3", "note": "0.9 per nm²; no bond to the surface; its class is unchecked against measurements", "r²SCAN+rVV10": -0.35, "rev-vdW-DF2": -0.27, "RPBE-D3": -0.33, "HSE06-D3": -0.47, "ωB97M-V": -0.36}, {"member": "SiCl4", "note": "0.9 per nm²; no bond to the surface; its class is unchecked against measurements", "r²SCAN+rVV10": -0.36, "rev-vdW-DF2": -0.27, "RPBE-D3": -0.34, "HSE06-D3": -0.49, "ωB97M-V": -0.37}], "agreement": {"margin": 0.05, "all methods": {"on_each_member's_sign": {"agree": 4, "disagree": 0}, "on_each_pair's_order": {"agree": 3, "disagree": 0, "too_close_to_tell": 3}}, "rev-vdW-DF2 against r²SCAN+rVV10": {"on_each_member's_sign": {"agree": 4, "disagree": 0}, "on_each_pair's_order": {"agree": 3, "disagree": 0, "too_close_to_tell": 3}, "mean_difference": 0.0725, "mean_absolute_difference_as_percent_of_the_mean_size": 23.2, "mean_absolute_difference_in_changes_between_members_as_percent_of_their_mean_size": 29.4}, "RPBE-D3 against r²SCAN+rVV10": {"on_each_member's_sign": {"agree": 4, "disagree": 0}, "on_each_pair's_order": {"agree": 3, "disagree": 0, "too_close_to_tell": 3}, "mean_difference": 0.0125, "mean_absolute_difference_as_percent_of_the_mean_size": 5.6, "mean_absolute_difference_in_changes_between_members_as_percent_of_their_mean_size": 17.6}, "HSE06-D3 against r²SCAN+rVV10": {"on_each_member's_sign": {"agree": 4, "disagree": 0}, "on_each_pair's_order": {"agree": 3, "disagree": 0, "too_close_to_tell": 3}, "mean_difference": -0.105, "mean_absolute_difference_as_percent_of_the_mean_size": 33.6, "mean_absolute_difference_in_changes_between_members_as_percent_of_their_mean_size": 39.2}, "ωB97M-V against r²SCAN+rVV10": {"on_each_member's_sign": {"agree": 4, "disagree": 0}, "on_each_pair's_order": {"agree": 3, "disagree": 0, "too_close_to_tell": 3}, "mean_difference": -0.01, "mean_absolute_difference_as_percent_of_the_mean_size": 3.2, "mean_absolute_difference_in_changes_between_members_as_percent_of_their_mean_size": 0.0}}}]}